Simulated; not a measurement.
{"formula": "CsLiHgS2", "space_group": "Cmme", "property": "orbital make-up of the electronic states", "method": {"name": "r²SCAN+rVV10, with Löwdin's projections of the states", "program": "our DFT code", "known_error": "In our tests on 61 crystals, our DFT code and VASP agreed within 0.05 eV on a centre and 1 point on a share nine times in ten, but another choice of orbitals often changes a share by 10 to 60% of itself, and typically moves a centre by 0.1 eV, or by 0.3 for an early metal's d and 0.7 for a metal's p."}, "notes": ["Our DFT code projects the states on free atoms' orbitals, made orthogonal by Löwdin's method, and our own script averages over energy, so counts and shares are approximate.", "A shell's centre is the mean energy of the middle 80% of its filled states, over all its element's atoms, and its marks are the means around their 10% and 90% points. Its count includes its share of the bonds, so a formally empty shell has one too.", "Energies are from the valence-band top, and states are counted down to −17 eV. A shell may have gaps between its marks, so its centre is a mean and needn't be a level. Weight in a distant band can pull a mark far out, and the centre too.", "The shares of the highest filled and the lowest empty state are means over any states that are degenerate with them. Those within 0.3 eV can differ, since a flatter band nearby can outweigh that state.", "The empty d shell of Cs isn't projected on, so the other atoms' shares take in part of that weight.", "These states are calculated without spin–orbit coupling, which would split Cs 5p and Hg 5d.", "The remaining notes are on the crystal's structure and ground state.", "The gap in r²SCAN+rVV10 is typically 20 to 30% too narrow, by our tests.", "With spin–orbit coupling a gap in r²SCAN+rVV10 is usually too narrow, so it needn't be nearer the real one than the gap without."], "caution": "Some of these results are doubtful; see the notes after them.", "values": {"filled_shells": {"Cs 5p": {"electrons_per_atom": 6.0, "centre_eV": -7.74, "lower_mark_eV": -8.0, "upper_mark_eV": -7.3}, "Hg 5d": {"electrons_per_atom": 9.9, "centre_eV": -6.59, "lower_mark_eV": -7.3, "upper_mark_eV": -5.8}, "S 3p": {"electrons_per_atom": 5.1, "centre_eV": -1.22, "lower_mark_eV": -3.7, "upper_mark_eV": -0.3}}, "shares_within_0.3_eV_of_the_valence_band_top_percent": {"S 3p": 94, "Hg 5d": 3, "the rest": 3}, "shares_within_0.3_eV_of_the_conduction_band_bottom_percent": {"S 3p": 21, "Hg 5d": 3, "the rest": 76}, "shares_of_the_highest_filled_state_percent": {"S 3p": 94, "Hg 5d": 3, "the rest": 2}, "shares_of_the_lowest_empty_state_percent": {"S 3p": 4, "the rest": 96}}, "structure": {"cell": {"a": 6.146, "b": 14.265, "c": 6.137}, "sites": [["Cs", "4g", 0, 0.25, 0.26], ["Li", "4a", 0.25, 0, 0], ["Hg", "4d", 0, 0, 0.5], ["S", "8m", 0, 0.1057, 0.7886]], "relaxed_in": "r²SCAN+rVV10", "starting_structure": "a guess, made by putting other elements into another crystal's structure, and relaxing or resizing it with learned potentials"}, "ground_state": {"method": "r²SCAN+rVV10", "program": "our DFT code", "energy_above_hull_meV_per_atom": 0, "magnetic_order": "none"}, "notes_on_the_results": {"notes": ["The highest energy at which Cs 5p holds most of the states is −7.39 eV, with no empty range between that and the next filled states.", "The rest of the states lies in shells that aren't named, such as most elements' outer s, or in no orbital, as between the atoms. At the conduction-band bottom it is so large that the named shells are a poor description. Most metals' empty p shells aren't projected on, so their neighbours' counts and shares take in part of that weight.", "The remaining notes are on the crystal's structure and ground state.", "Learned potentials relaxed some other structures of this formula and put them higher, and DFT didn't calculate them, so one may still be lower."]}, "run_times": {"this_property": ["Our DFT code, r²SCAN+rVV10 single point with density of states (10 atoms, 100 k-points, 900-point k-mesh for the density of states): 24 s on 16 vCPUs (Intel Xeon)."]}}